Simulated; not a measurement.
{"material": "Fm-3m ScN(100) on P6₃mc ZnO(10-10)", "family": "junctions of semiconductors and insulators", "design": {"substrate": "ZnO", "film": "ScN", "fit": 1}, "method": "One abrupt interface between two stoichiometric slabs in vacuum, at 0 K, with the film strained to the substrate. Indices are on the axes of each space group's standard setting. Each crystal was relaxed beforehand in r²SCAN+rVV10 in VASP. The learned potential PET-MAD ranked its faces and endings, and with D3 chose the arrangement, and but for magnetic metals and some other magnets set the film's thinning and inner displacements and each slab's far face, which DFT holds as they are. r²SCAN+rVV10 in our DFT code (PAW, 480 eV, dipole correction) relaxed up to 6 Å on each side of the interface, and the same atoms of each slab alone, for up to three pairs of endings. The values are those of the pair with the highest work of separation less the cost of its two cuts, which is the potential's less what the bare slabs gain in DFT. Band edges are those of the unstrained bulk crystals in HSE06, plus any spin–orbit shift from r²SCAN in VASP, lined up by the atoms' potentials in each slab's middle, and followed to the interface along any field there.", "check_against_measurements": {"summary": "The valence offsets were compared with published measurements on 103 pairs, whatever face was measured, and the conduction offsets on 40, many of them derived from measured gaps. They were 0.91 and 0.93 eV off (root mean square). Half of the valence offsets were within 0.38 eV, but 19 missed by over 1 eV, and the worst by 3.9 eV. Sorted afterwards, those with a face that is said to be made neutral by a partly filled plane, or with a warning of a field, did no better than predicting no change, and those with a gap of over 6 eV were about 1.2 eV off. The work and the dipole are unchecked. About a fifth of the library was added after this comparison: most of its magnets, ordered alloys and semimetals, every crystal of over 24 atoms, and those with Pr, Nd or a noble gas.", "properties": {"valence offset": {"bar": "missed, with a mean error in a change of 0.92 eV, against a bar of 0.35 and 1.76 for predicting no change", "least_change_taken_as_resolved": "0.95 eV"}, "conduction offset": {"bar": "missed, with a mean error in a change of 0.70 eV, against a bar of 0.35 and 1.42 for predicting no change", "least_change_taken_as_resolved": "0.95 eV"}}}, "known_limit": "Our DFT code often warns that a k-mesh, which is shifted off Γ, lacks the crystal's symmetry. For 107 bulk crystals with that warning, the HSE06 gaps were within 0.1 eV of VASP's. Its effect on the slabs is untested.", "warnings": ["Nothing tests how far the two crystals would react in time, or whether this interface could be grown. Other faces, endings or oxygen contents can give very different values."], "caution": "Some of these results are doubtful; see the notes after them.", "substrate": {"formula": "ZnO", "space_group": "P6_3mc", "lattice_lengths_A": [3.232, 3.232, 5.202], "face": "(10-10)", "cells_in_the_ending": 1, "outer_planes_before_relaxing": "ZnO, ZnO at 0.9 Å, ZnO at 2.8 Å", "on_the_relaxed_bare_face": "each element's outermost atom lies at a depth of 0.0 Å for O and 0.3 Å for Zn", "hse06_gap_eV": 2.52, "r2scan_rvv10_gap_without_spin_orbit_coupling_eV": 1.19, "spin_orbit_coupling_included": true, "bare_ionisation_energy_eV": 7.07, "bare_electron_affinity_eV": 4.55}, "film": {"formula": "ScN", "space_group": "Fm-3m", "lattice_lengths_A": [4.503, 4.503, 4.503], "face": "(100)", "cells_in_the_ending": 1, "outer_planes_before_relaxing": "ScN, ScN at 2.3 Å", "on_the_relaxed_bare_face": "each element's outermost atom lies at a depth of 0.0 Å for N and 0.0 Å for Sc", "note": "The lattice lengths are the unstrained crystal's, and the bare levels the strained film's.", "hse06_gap_eV": 0.92, "r2scan_rvv10_gap_without_spin_orbit_coupling_eV": 0.32, "spin_orbit_coupling_included": false, "bare_ionisation_energy_eV": 4.19, "bare_electron_affinity_eV": 3.27}, "fit": "5 cells of ScN(100) on 3 of ZnO(10-10), with [011] along [1-210], in 50.4 Å² and 196 atoms; the film is strained by +1.5% and −2.0% in the plane and +0.4% along its normal", "values": {"valence_offset_eV": 1.77, "conduction_offset_eV": 0.18, "work_of_separation_J_per_m2": 1.39, "shortest_distance_across_A": 2.1, "interface_dipole_eV": -1.1, "alignment": "staggered (type II), with the lower conduction edge in ZnO and the higher valence edge in ScN"}, "standard_errors": {"valence_offset_eV": 0.2, "conduction_offset_eV": 0.2, "interface_dipole_eV": 0.2}, "definitions": {"valence_offset_eV": "The film's valence edge less the substrate's.", "conduction_offset_eV": "The film's conduction edge less the substrate's.", "work_of_separation_J_per_m2": "The energy to part the interface into two relaxed slabs, with the film still strained.", "shortest_distance_across_A": "The shortest distance between an atom of the substrate and one of the film.", "interface_dipole_eV": "How far joining raises the film's levels against the substrate's, from where a common vacuum level puts them.", "standard_errors": "Rough allowances for tied endings, a field in a slab, charge in r²SCAN's bands or a semimetal's gap on the k-mesh. They aren't statistical, and leave out the method's own error."}, "search": ["the learned potential PET-MAD, with D3's dispersion, relaxed 32 placings, and has a work of separation of 1.62 J/m² for this one", "ZnO ends, before relaxing and in one cell of its face, in ZnO, ZnO at 0.9 Å, ZnO at 2.8 Å", "ScN ends, before relaxing and in one cell of its face, in ScN, ScN at 2.3 Å"], "other_endings": [], "bonding": "shortest distance across 2.10 Å (N–Zn, the film's atom first); contacts within 1.17 times their covalent radii and 0.7 Å of both atoms' shortest: N–Zn 5.9 per nm² at 2.10–2.16 Å, Sc–O 5.9 per nm² at 2.17–2.24 Å, Sc–Zn 4.0 per nm² at 2.67–2.72 Å", "structure": {"cell_A": [[3.232, 0.0, 0.0], [0.0, 15.606, 0.0], [0.0, 0.0, 56.0]], "symbols": "Zn O Zn O Zn O Zn O Zn O Zn O Zn O Zn O Zn O Zn O Zn O Zn O Zn O Zn O Zn O Zn O Zn O Zn O Zn O Zn O Zn O Zn O Zn O Zn O Zn O Zn O Zn O Zn O Zn O Zn O Zn O Zn O Zn O Zn O Zn O Zn O Zn O Zn O Zn O Zn O Zn O Zn O Zn O Zn O Zn O Zn O Zn O Zn O Sc N Sc N Sc N Sc N Sc N Sc N Sc N Sc N Sc N Sc N Sc N Sc N Sc N Sc N Sc N Sc N Sc N Sc N Sc N Sc N Sc N Sc N Sc N Sc N Sc N Sc N Sc N Sc N Sc N Sc N Sc N Sc N Sc N Sc N Sc N Sc N Sc N Sc N Sc N Sc N Sc N Sc N Sc N Sc N Sc N Sc N Sc N Sc N Sc N Sc N", "substrate_atoms": 96, "positions_from_the_learned_potential_A": [[1.61, 15.43, 6.98], [1.61, 3.22, 6.66], [3.23, 2.61, 7.46], [3.23, 0.64, 7.59], [3.23, 15.6, 9.49], [3.23, 3.23, 9.42], [1.62, 2.62, 10.34], [1.61, 0.64, 10.37], [1.62, 0.0, 12.22], [1.62, 3.23, 12.22], [3.23, 2.6, 13.15], [3.23, 0.63, 13.15], [3.23, 0.0, 15.02], [3.23, 3.23, 15.02], [1.62, 2.6, 15.95], [1.62, 0.63, 15.95], [1.62, 0.0, 17.82], [1.62, 3.23, 17.82], [3.23, 2.6, 18.75], [3.23, 0.63, 18.75], [3.23, 0.0, 20.62], [3.23, 3.23, 20.62], [1.62, 2.6, 21.55], [1.62, 0.63, 21.55], [1.58, 15.58, 23.35], [1.69, 3.27, 23.44], [0.09, 2.67, 24.35], [3.19, 0.71, 24.2], [3.09, 15.5, 25.9], [0.32, 3.04, 26.38], [2.03, 2.1, 27.15], [1.44, 0.25, 26.96], [1.61, 5.03, 6.98], [1.61, 8.42, 6.66], [3.23, 7.81, 7.46], [3.23, 5.85, 7.59], [3.23, 5.19, 9.49], [3.23, 8.44, 9.42], [1.62, 7.83, 10.34], [1.61, 5.85, 10.37], [1.62, 5.2, 12.22], [1.62, 8.43, 12.22], [3.23, 7.8, 13.15], [3.23, 5.83, 13.15], [3.23, 5.2, 15.02], [3.23, 8.43, 15.02], [1.62, 7.8, 15.95], [1.62, 5.83, 15.95], [1.62, 5.2, 17.82], [1.62, 8.43, 17.82], [3.23, 7.8, 18.75], [3.23, 5.83, 18.75], [3.23, 5.2, 20.62], [3.23, 8.43, 20.62], [1.62, 7.8, 21.55], [1.62, 5.83, 21.55], [1.58, 5.27, 23.43], [1.67, 8.35, 23.47], [0.06, 7.8, 24.45], [3.19, 5.8, 24.44], [3.07, 5.02, 26.27], [0.26, 8.58, 26.33], [1.93, 7.73, 27.12], [1.43, 5.84, 27.05], [1.61, 10.23, 6.98], [1.61, 13.62, 6.66], [3.23, 13.01, 7.46], [3.23, 11.05, 7.59], [3.23, 10.4, 9.49], [3.23, 13.64, 9.42], [1.62, 13.03, 10.34], [1.61, 11.05, 10.37], [1.62, 10.41, 12.22], [1.62, 13.63, 12.22], [3.23, 13.01, 13.15], [3.23, 11.03, 13.15], [3.23, 10.41, 15.02], [3.23, 13.63, 15.02], [1.62, 13.01, 15.95], [1.62, 11.03, 15.95], [1.62, 10.41, 17.82], [1.62, 13.63, 17.82], [3.23, 13.01, 18.75], [3.23, 11.03, 18.75], [3.23, 10.41, 20.62], [3.23, 13.63, 20.62], [1.62, 13.01, 21.55], [1.62, 11.03, 21.55], [1.55, 10.33, 23.4], [1.65, 13.63, 23.39], [0.04, 12.87, 24.2], [3.16, 10.93, 24.35], [2.99, 10.58, 26.31], [0.17, 13.61, 25.99], [1.83, 13.31, 27.02], [1.35, 11.37, 27.12], [2.44, 4.44, 49.31], [0.82, 6.0, 49.34], [0.82, 6.0, 47.14], [2.43, 4.44, 47.15], [2.44, 4.44, 44.92], [0.82, 6.0, 44.92], [0.82, 6.0, 42.66], [2.44, 4.44, 42.66], [2.44, 4.44, 40.4], [0.82, 6.0, 40.4], [0.82, 6.0, 38.14], [2.44, 4.44, 38.14], [2.44, 4.44, 35.88], [0.82, 6.0, 35.88], [0.82, 6.01, 33.68], [2.44, 4.44, 33.69], [2.43, 4.49, 31.48], [0.83, 6.02, 31.45], [0.88, 5.95, 29.12], [2.46, 4.45, 29.35], [2.44, 1.32, 49.31], [0.82, 2.88, 49.34], [0.82, 2.88, 47.14], [2.43, 1.32, 47.15], [2.44, 1.32, 44.92], [0.82, 2.88, 44.92], [0.82, 2.88, 42.66], [2.44, 1.32, 42.66], [2.44, 1.32, 40.4], [0.82, 2.88, 40.4], [0.82, 2.88, 38.14], [2.44, 1.32, 38.14], [2.44, 1.32, 35.88], [0.82, 2.88, 35.88], [0.82, 2.87, 33.66], [2.43, 1.31, 33.64], [2.43, 1.3, 31.4], [0.81, 2.88, 31.47], [0.76, 2.97, 29.39], [2.44, 1.45, 29.18], [2.44, 13.8, 49.31], [0.82, 15.36, 49.34], [0.82, 15.37, 47.14], [2.43, 13.8, 47.15], [2.44, 13.81, 44.92], [0.82, 15.37, 44.92], [0.82, 15.37, 42.66], [2.44, 13.81, 42.66], [2.44, 13.81, 40.4], [0.82, 15.37, 40.4], [0.82, 15.37, 38.14], [2.44, 13.81, 38.14], [2.44, 13.81, 35.88], [0.82, 15.37, 35.88], [0.82, 15.35, 33.63], [2.44, 13.82, 33.63], [2.43, 13.8, 31.32], [0.82, 15.36, 31.32], [0.88, 15.4, 29.02], [2.39, 13.76, 29.04], [2.44, 10.68, 49.31], [0.82, 12.24, 49.34], [0.82, 12.25, 47.14], [2.43, 10.68, 47.15], [2.44, 10.68, 44.92], [0.82, 12.24, 44.92], [0.82, 12.24, 42.66], [2.44, 10.68, 42.66], [2.44, 10.68, 40.4], [0.82, 12.24, 40.4], [0.82, 12.24, 38.14], [2.44, 10.68, 38.14], [2.44, 10.68, 35.88], [0.82, 12.24, 35.88], [0.82, 12.26, 33.65], [2.44, 10.69, 33.69], [2.45, 10.69, 31.48], [0.83, 12.26, 31.41], [0.82, 12.07, 29.16], [2.49, 10.6, 29.42], [2.44, 7.56, 49.31], [0.82, 9.12, 49.34], [0.82, 9.12, 47.14], [2.43, 7.56, 47.15], [2.44, 7.56, 44.92], [0.82, 9.12, 44.92], [0.82, 9.12, 42.66], [2.44, 7.56, 42.66], [2.44, 7.56, 40.4], [0.82, 9.12, 40.4], [0.82, 9.12, 38.14], [2.44, 7.56, 38.14], [2.44, 7.56, 35.88], [0.82, 9.12, 35.88], [0.82, 9.12, 33.67], [2.44, 7.56, 33.68], [2.43, 7.54, 31.44], [0.82, 9.09, 31.47], [0.79, 9.14, 29.34], [2.41, 7.59, 29.18]], "relaxed_positions_A": [[1.61, 15.43, 6.98], [1.61, 3.22, 6.66], [3.23, 2.61, 7.46], [3.23, 0.64, 7.59], [3.23, 15.6, 9.49], [3.23, 3.23, 9.42], [1.62, 2.62, 10.34], [1.61, 0.64, 10.37], [1.62, 0.0, 12.22], [1.62, 3.23, 12.22], [3.23, 2.6, 13.15], [3.23, 0.63, 13.15], [3.23, 0.0, 15.02], [3.23, 3.23, 15.02], [1.62, 2.6, 15.95], [1.62, 0.63, 15.95], [1.62, 0.0, 17.82], [1.62, 3.23, 17.82], [3.23, 2.6, 18.75], [3.23, 0.63, 18.75], [3.23, 0.0, 20.62], [3.23, 3.23, 20.62], [1.62, 2.6, 21.55], [1.62, 0.63, 21.55], [1.58, 15.58, 23.37], [1.7, 3.28, 23.43], [0.09, 2.67, 24.37], [3.2, 0.72, 24.19], [3.09, 15.52, 25.91], [0.32, 3.05, 26.36], [2.05, 2.11, 27.16], [1.44, 0.27, 26.95], [1.61, 5.03, 6.98], [1.61, 8.42, 6.66], [3.23, 7.81, 7.46], [3.23, 5.85, 7.59], [3.23, 5.19, 9.49], [3.23, 8.44, 9.42], [1.62, 7.83, 10.34], [1.61, 5.85, 10.37], [1.62, 5.2, 12.22], [1.62, 8.43, 12.22], [3.23, 7.8, 13.15], [3.23, 5.83, 13.15], [3.23, 5.2, 15.02], [3.23, 8.43, 15.02], [1.62, 7.8, 15.95], [1.62, 5.83, 15.95], [1.62, 5.2, 17.82], [1.62, 8.43, 17.82], [3.23, 7.8, 18.75], [3.23, 5.83, 18.75], [3.23, 5.2, 20.62], [3.23, 8.43, 20.62], [1.62, 7.8, 21.55], [1.62, 5.83, 21.55], [1.59, 5.27, 23.44], [1.68, 8.35, 23.46], [0.07, 7.8, 24.47], [3.2, 5.81, 24.43], [3.06, 5.03, 26.28], [0.28, 8.59, 26.32], [1.96, 7.74, 27.13], [1.42, 5.85, 27.04], [1.61, 10.23, 6.98], [1.61, 13.62, 6.66], [3.23, 13.01, 7.46], [3.23, 11.05, 7.59], [3.23, 10.4, 9.49], [3.23, 13.64, 9.42], [1.62, 13.03, 10.34], [1.61, 11.05, 10.37], [1.62, 10.41, 12.22], [1.62, 13.63, 12.22], [3.23, 13.01, 13.15], [3.23, 11.03, 13.15], [3.23, 10.41, 15.02], [3.23, 13.63, 15.02], [1.62, 13.01, 15.95], [1.62, 11.03, 15.95], [1.62, 10.41, 17.82], [1.62, 13.63, 17.82], [3.23, 13.01, 18.75], [3.23, 11.03, 18.75], [3.23, 10.41, 20.62], [3.23, 13.63, 20.62], [1.62, 13.01, 21.55], [1.62, 11.03, 21.55], [1.56, 10.32, 23.41], [1.66, 13.63, 23.38], [0.05, 12.87, 24.21], [3.17, 10.94, 24.34], [3.0, 10.59, 26.32], [0.18, 13.63, 25.98], [1.85, 13.31, 27.02], [1.36, 11.38, 27.11], [2.43, 4.45, 49.37], [0.81, 6.01, 49.4], [0.81, 6.02, 47.19], [2.43, 4.45, 47.21], [2.43, 4.45, 44.97], [0.81, 6.02, 44.97], [0.81, 6.02, 42.71], [2.43, 4.45, 42.71], [2.43, 4.45, 40.45], [0.81, 6.02, 40.45], [0.81, 6.02, 38.19], [2.43, 4.45, 38.19], [2.43, 4.45, 35.94], [0.81, 6.02, 35.94], [0.81, 6.02, 33.71], [2.43, 4.45, 33.72], [2.42, 4.5, 31.5], [0.82, 6.03, 31.47], [0.87, 5.97, 29.13], [2.44, 4.47, 29.36], [2.43, 1.33, 49.37], [0.81, 2.89, 49.4], [0.81, 2.89, 47.19], [2.43, 1.33, 47.21], [2.43, 1.33, 44.97], [0.81, 2.89, 44.97], [0.81, 2.89, 42.71], [2.43, 1.33, 42.71], [2.43, 1.33, 40.45], [0.81, 2.89, 40.45], [0.81, 2.89, 38.19], [2.43, 1.33, 38.19], [2.43, 1.33, 35.94], [0.81, 2.89, 35.94], [0.81, 2.89, 33.7], [2.42, 1.32, 33.67], [2.42, 1.31, 31.43], [0.8, 2.89, 31.48], [0.75, 2.99, 29.39], [2.42, 1.47, 29.18], [2.43, 13.82, 49.37], [0.81, 15.38, 49.4], [0.81, 15.38, 47.19], [2.43, 13.82, 47.21], [2.43, 13.82, 44.97], [0.81, 15.38, 44.97], [0.81, 15.38, 42.71], [2.43, 13.82, 42.71], [2.43, 13.82, 40.45], [0.81, 15.38, 40.45], [0.81, 15.38, 38.19], [2.43, 13.82, 38.19], [2.43, 13.82, 35.94], [0.81, 15.38, 35.94], [0.81, 15.37, 33.67], [2.43, 13.83, 33.66], [2.42, 13.81, 31.34], [0.81, 15.38, 31.33], [0.87, 15.42, 29.01], [2.38, 13.78, 29.03], [2.43, 10.7, 49.37], [0.81, 12.26, 49.4], [0.81, 12.26, 47.19], [2.43, 10.7, 47.21], [2.43, 10.7, 44.97], [0.81, 12.26, 44.97], [0.81, 12.26, 42.71], [2.43, 10.7, 42.71], [2.43, 10.7, 40.45], [0.81, 12.26, 40.45], [0.81, 12.26, 38.19], [2.43, 10.7, 38.19], [2.43, 10.7, 35.94], [0.81, 12.26, 35.94], [0.81, 12.27, 33.68], [2.43, 10.7, 33.72], [2.43, 10.71, 31.5], [0.82, 12.27, 31.43], [0.82, 12.09, 29.16], [2.48, 10.62, 29.42], [2.43, 7.57, 49.37], [0.81, 9.13, 49.4], [0.81, 9.14, 47.19], [2.43, 7.57, 47.21], [2.43, 7.58, 44.97], [0.81, 9.14, 44.97], [0.81, 9.14, 42.71], [2.43, 7.58, 42.71], [2.43, 7.58, 40.45], [0.81, 9.14, 40.45], [0.81, 9.14, 38.19], [2.43, 7.58, 38.19], [2.43, 7.58, 35.94], [0.81, 9.14, 35.94], [0.81, 9.14, 33.71], [2.43, 7.57, 33.71], [2.42, 7.56, 31.47], [0.81, 9.11, 31.49], [0.78, 9.15, 29.34], [2.4, 7.61, 29.18]], "largest_force_eV_per_A": 0.009}, "notes_on_the_results": {"warnings": ["In r²SCAN's narrower gaps the two crystals' bands overlap, so charge that passes between them may make the offsets too small."]}, "run_times": ["structure search with the learned potential PET-MAD and D3 (196 atoms): 225 s on 16 vCPUs (AMD EPYC).", "r²SCAN+rVV10 potentials and edges of a bulk crystal in our DFT code, 2 runs (2 to 4 atoms): 3 to 4 s each on 16 vCPUs (AMD EPYC).", "HSE06 band edges of a bulk crystal in our DFT code, 2 runs (2 to 4 atoms): 4 to 13 s each on 16 vCPUs (AMD EPYC, Intel Xeon).", "r²SCAN+rVV10 relaxation of a slab in our DFT code, 3 runs (96 to 196 atoms): 59 to 1,065 s each on 16 vCPUs (AMD EPYC, Intel Xeon).", "r²SCAN+rVV10 single point of a slab in our DFT code, 3 runs (96 to 196 atoms): 56 to 512 s each on 16 vCPUs (AMD EPYC)."]}